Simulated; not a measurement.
{"reaction": "WCl5 + GeH4 → WHCl4 + GeH3Cl", "what": "Exchange of ligands in the gas: Cl on W changes places with H on the Ge of GeH4.", "about": "One reaction of two uncharged molecules in the gas. The first is a precursor for atomic layer or chemical vapour deposition, a fragment of one or the product of its earlier exchanges, and the other a co-reactant, etchant, by-product or radical that it may meet. Such reactions run where doses overlap, and are only analogues of those on a surface. The reaction was listed by rule, so the same pair may react faster in another way, and its molecules may never have been made. Each is taken as a monomer, though some, such as BH3 and many of Al's, dimerise. Formulas show which atoms are joined, and no multiple bonds.", "method": {"program": "PySCF 2.15.1, in Gaussian basis sets with density fitting. Elements beyond Kr have scalar-relativistic core potentials, and lighter ones no relativity.", "search": "The learned potential OrbMol-v2 searched each molecule's shapes, conformers and spins. It sought the path from random guesses with the bonds half made, and by drawing the free molecules together, and followed each saddle down on both sides. Isomers of one complex are taken to interconvert freely.", "structures": "The lowest few forms of each molecule and the lowest path's saddles were relaxed in ωB97X-D3(BJ), in def2-TZVP with def2-SVP on C and H. So were that path's intermediates, and the reactants' complex and the deepest one where the potential binds them by over 34 kJ/mol, in one whole spin. That functional also gave the harmonic vibrations (by finite differences), the dipoles, the Mayer bond orders and the Hirshfeld charges, whose free atoms are spherical, spin-restricted Hartree–Fock ones.", "energies": "Single points on those structures in def2-TZVPD, with no counterpoise correction. ωB97M-V is the main method, and each molecule has the spin that is lowest in it. Open shells are unrestricted, and so is a singlet saddle, pair's complex or molecule with a partly filled d shell, where ωB97X-D3(BJ) finds that lower. Those states were tested for stability only in that functional, from which the others start. The d⁰ molecules of Cr, Ru and Os were tested too, unless a doubt says otherwise, but are taken as open shells only where all four functionals prefer that by 8 kJ/mol or more, since exact exchange favours it. Other singlet molecules are restricted and untested. r²SCAN has no exact exchange, and usually puts barriers too low. Spin–orbit coupling is left out, but for the levels of free O, OH and halogen atoms, which are from separate first-order PBE0 runs in our DFT code.", "CCSD(T)": "On restricted Hartree–Fock orbitals with a frozen core, in def2-TZVPP, plus MP2's change on going to def2-QZVPP. It isn't extrapolated to a complete basis. Transition metals' outer s and p shells, and the d shells of Ga to Br and In to I, are correlated in these valence bases with no counterpoise correction, which overbinds their saddles and complexes (by up to 26 kJ/mol, or 39%, in a few tests in MP2).", "thermal_terms": "Ideal gases at 1 bar, of rigid rotors with unscaled harmonic vibrations, each in one conformer. The entropy of modes under about 100 cm⁻¹ is damped by Grimme's formula. All the methods share these terms.", "rates": "Transition-state theory from the free reactants over each saddle, with Eckart's tunnelling. That is in series with their meeting, as hard spheres 5 Å across, and with the products' parting, by detailed balance with such a meeting (or for a single product, with its falling apart at kT/h). They're forward rates, in the limit of high pressure, with any complex in a steady state. An error of 10 kJ/mol changes one eightfold at 300 °C. The shared entropies' error can be tenfold too, and isn't in the spread."}, "known_errors": ["Against measurements on small molecules, ωB97M-V missed three of our five marks. Its reaction enthalpies are off by 7 kJ/mol on average (8%) in 27 cases with no transition metal, which passed, and by 20 (24%) in 14 with one, which missed. Its 16 rates of abstraction are off threefold on average, which passed. Its 12 other rates are off twentyfold, and their changes between like cases by 106%, which missed. The worst are its only two of transition metals: Ti(NMe2)4 with NH3 is ten million times too slow, for no known reason, and Fe(CO)4 with H2, which changes spin, 20,000 times too fast. Its 20 activation energies are off by 7 kJ/mol (42%), which missed. In that order CCSD(T), which lacks that Ti case, is off by 6%, 16%, elevenfold, eightfold and 21%. Four more cases have no calculated rate. Nearly all the rates are of silanes and germanes, and none is of Mo, W, Ru, Rh or Ir, nor of an exchange between centres, a silylation, an addition to an oxo or a transfer of O.", "In 47 random cases with a rate, most of them small, a separate search from other random starts gave one over ten times higher in 1 (2%), by 300,000 times, and over ten times lower in 2.", "DFT refines only the potential's lowest saddle for a stage, unless that fails. "], "molecules": {"WCl5": {"spin": "doublet", "reacting_bonds": ["W–Cl 2.30 Å, order 1.10"], "charges_e": ["W +0.51"], "dipole_D": 0.77, "symmetry_number": 6}, "GeH4": {"spin": "singlet", "reacting_bonds": ["Ge–H 1.53 Å, order 0.96"], "charges_e": ["Ge +0.24"], "dipole_D": 0.0, "symmetry_number": 12}, "WHCl4": {"spin": "doublet", "reacting_bonds": ["W–H 1.68 Å, order 0.93"], "charges_e": ["W +0.49"], "dipole_D": 1.07, "symmetry_number": 1}, "GeH3Cl": {"spin": "singlet", "reacting_bonds": ["Ge–Cl 2.15 Å, order 1.01"], "charges_e": ["Ge +0.33"], "dipole_D": 2.04, "symmetry_number": 3}}, "reaction_enthalpy_at_298_K_kJ_mol": {"ωB97M-V": 13.4, "PW6B95-D3(BJ)": 22.0, "PBE0-D3(BJ)": 19.2, "r²SCAN-D4": 28.1, "CCSD(T)": 20.5, "range": "14.7 kJ/mol, 71% of their mean size", "signs": "agree"}, "of_which_zero_point_kJ_mol": 4.4, "reaction_entropy_at_298_K_J_mol_K": 35.7, "ωB97M-V_reaction_free_energy_at_1_bar_kJ_mol": {"100 °C": 0.0, "200 °C": -3.6, "300 °C": -7.2, "400 °C": -10.8}, "paths": [{"whole_spin": "doublet", "tries": 192, "path": "The lowest found. A lower one may exist.", "stages": [{"saddle_between": "the reactants' complex and the products' complex, by descents in DFT", "imaginary_mode_cm-1": "198i", "enthalpy_over_the_free_reactants_at_298_K_kJ_mol": {"ωB97M-V": 66.9, "PW6B95-D3(BJ)": 63.8, "PBE0-D3(BJ)": 64.0, "r²SCAN-D4": 74.4, "CCSD(T)": 67.9, "range": "10.6 kJ/mol, 16% of their mean size", "signs": "agree"}, "of_which_zero_point_kJ_mol": 7.7, "entropy_at_298_K_J_mol_K": -142.7, "parting": ["W–Cl 2.48 Å, order 0.61", "Ge–H 1.86 Å, order 0.30"], "forming": ["W–H 1.76 Å, order 0.59", "Ge–Cl 2.47 Å, order 0.50"], "other_bonds_between_the_two": ["W–Ge 3.20 Å, order 0.16"], "charge_on_the_first_reactants_atoms_e": -0.14, "spin_on_them": 1.0, "structure_Å": "W 0.00 0.00 0.00; Cl -0.14 0.80 -2.10; Cl 0.87 -2.06 -0.03; Cl 1.96 1.22 0.25; Cl -2.24 -0.43 -0.07; Cl -0.03 -0.31 2.46; Ge -0.10 2.16 2.36; H 1.03 2.11 3.38; H -0.67 1.45 0.74; H -1.52 2.19 2.93; H 0.16 3.33 1.41"}], "lowest_complexes_found": [{"what": "the products' complex", "enthalpy_over_the_free_reactants_at_298_K_kJ_mol": {"ωB97M-V": -12.1, "PW6B95-D3(BJ)": -4.8, "PBE0-D3(BJ)": -5.6, "r²SCAN-D4": 6.7, "range": "18.8 kJ/mol, of values near zero", "signs": "differ"}, "entropy_at_298_K_J_mol_K": -126.4, "parting": ["W–Cl 2.69 Å, order 0.34", "Ge–H 2.56 Å, order 0.04"], "forming": ["W–H 1.68 Å, order 0.88", "Ge–Cl 2.20 Å, order 0.84"], "charge_on_the_first_reactants_atoms_e": -0.19, "spin_on_them": 1.01}]}], "rates": {"°C": [100, 200, 300, 400], "log10_rate_constant_cm3_per_molecule_and_s": {"ωB97M-V": [-23.2, -21.1, -19.7, -18.7], "PW6B95-D3(BJ)": [-22.8, -20.8, -19.4, -18.4], "PBE0-D3(BJ)": [-22.8, -20.8, -19.4, -18.4], "r²SCAN-D4": [-24.3, -22.0, -20.4, -19.3], "CCSD(T)": [-23.4, -21.2, -19.8, -18.7], "range": [1.5, 1.2, 1.0, 0.9]}, "ωB97M-V_log10_chance_per_collision": [-13.7, -11.6, -10.2, -9.2], "ωB97M-V_limited_at_300_°C_by": "a saddle", "ωB97M-V_tunnelling_factor_at_the_highest_saddle": [1.0, 1.0, 1.0, 1.0]}, "doubts": ["An open 5d shell has strong spin–orbit coupling, which is left out, and can move these energies by tens of kJ/mol."], "run_times": ["search over shapes, conformers and spins, with the learned potential OrbMol-v2, 4 runs (5 to 6 atoms): 10 to 28 s each on 4 vCPUs (AMD EPYC, Intel Xeon).", "ωB97X-D3(BJ) relaxations and vibrations, and single points in four functionals, in PySCF, 2 runs (6 atoms): 1,281 to 1,793 s each on 16 vCPUs (AMD EPYC).", "ωB97X-D3(BJ) relaxations and vibrations, and single points in four functionals, in PySCF, 2 runs (5 atoms): 24 to 82 s each on 4 vCPUs (AMD EPYC).", "search for a reaction's path, with the learned potential OrbMol-v2, 2 runs (11 atoms): 218 to 606 s each on 16 vCPUs (AMD EPYC, Intel Xeon).", "ωB97X-D3(BJ) saddle search and vibrations, and single points in four functionals, in PySCF (11 atoms): 6,164 s on 16 vCPUs (Intel Xeon).", "ωB97X-D3(BJ) relaxation of a complex, its vibrations, and single points in four functionals, in PySCF (11 atoms): 2,406 s on 16 vCPUs (AMD EPYC).", "CCSD(T) in a triple-zeta basis, and MP2 in that and a quadruple-zeta one, in PySCF (11 atoms): 21,149 s on 32 vCPUs (AMD EPYC).", "CCSD(T) in a triple-zeta basis, and MP2 in that and a quadruple-zeta one, in PySCF, 2 runs (6 atoms): 2,013 to 5,439 s each on 16 vCPUs (AMD EPYC).", "CCSD(T) in a triple-zeta basis, and MP2 in that and a quadruple-zeta one, in PySCF, 2 runs (5 atoms): 41 to 44 s each on 4 vCPUs (AMD EPYC)."]}